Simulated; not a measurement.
{"formula": "Y3Pt2Si2", "space_group": "Cmcm", "property": "plasma frequency and Fermi velocity", "method": {"name": "r²SCAN", "program": "The DFT code and BoltzTraP2 26.3.1", "known_error": "In our tests on 28 metals, its plasma frequencies missed the measured ones by 13% in the median and were mostly too high, most of all in the magnets Fe and FeSn, at 1.7 and 2.6 times the measured."}, "notes": ["BoltzTraP2 interpolated the bands from 350 irreducible k-points. The sums over the Fermi surface are at 300 K, without spin–orbit coupling. The plasma frequency is Drude's, unscreened. All electrons are taken to have one mean free path λ, which isn't calculated. Correlations that make electrons heavier are left out."], "values": {"plasma_frequency_eV": 3.08, "rms_fermi_velocity_1e5_m_per_s": 3.62, "resistivity_times_mean_free_path_1e-16_ohm_m2": 19.8, "lowest_plasma_frequency_eV": 1.75, "highest_plasma_frequency_eV": 4.44, "resistivity_times_mean_free_path_along_best_axis_1e-16_ohm_m2": 10.0, "resistivity_times_mean_free_path_along_worst_axis_1e-16_ohm_m2": 57.4}, "structure": {"cell": {"a": 4.003, "b": 10.499, "c": 13.633}, "sites": [["Y", "4c", 0, 0.0052, 0.25], ["Y", "8f", 0, 0.2865, 0.603], ["Pt", "4a", 0, 0, 0], ["Pt", "4c", 0, 0.2933, 0.25], ["Si", "8f", 0, 0.4293, 0.09]], "relaxed_in": "r²SCAN", "starting_structure": "a guess, made by putting other elements into another crystal's structure, and relaxing or resizing it with learned potentials"}, "ground_state": {"method": "r²SCAN", "program": "dft", "energy_above_hull_meV_per_atom": 7, "magnetic_order": "none"}, "notes_on_the_results": {"notes": ["The plasma frequency is 4.44 eV along a, 2.40 along c and 1.75 along b, with a root mean square of 3.08. On their own k-mesh, these sums have 0.57 states per eV and atom at the Fermi level.", "The resistivity times λ is 10.0 × 10⁻¹⁶ Ω m² along a, 28.9 along c and 57.4 along b, with a harmonic mean of 19.8."]}, "run_times": {"this_property": ["r²SCAN single point with band energies, 5 runs (14 atoms, 160 k-points): from 13 s (bands at 60 k-points) to 34 s (bands at 320 k-points) on 16 vCPUs (AMD EPYC), summing to 1.9 min.", "BoltzTraP2, band interpolation and Boltzmann transport, 3 runs (14 atoms, 9 bands): from 2 s (60 irreducible k-points) to 3 s (350 irreducible k-points) on 4 vCPUs (AMD EPYC), summing to 8 s.", "Together these used 31 vCPU-minutes."]}}